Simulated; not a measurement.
{"formula": "Ba2La3Sn4", "space_group": "P2_1/c", "property": "orbital make-up of the electronic states", "method": {"name": "r²SCAN, with Löwdin's projections of the states", "program": "our DFT code", "known_error": "In our tests on 61 crystals, our DFT code and VASP agreed within 0.05 eV on a centre and 1 point on a share nine times in ten, but another choice of orbitals often changes a share by 10 to 60% of itself, and typically moves a centre by 0.1 eV, or by 0.3 for an early metal's d and 0.7 for a metal's p."}, "notes": ["Our DFT code projects the states on free atoms' orbitals, made orthogonal by Löwdin's method, and our own script averages over energy, so counts and shares are approximate.", "A shell's centre is the mean energy of the middle 80% of its filled states, over all its element's atoms, and its marks are the means around their 10% and 90% points. Its count includes its share of the bonds, so a formally empty shell has one too.", "Energies are from the Fermi level, and states are counted down to −12 eV, or −17 for Ba 5p, La 5d, Sn 5s and Sn 5p. A shell may have gaps between its marks, so its centre is a mean and needn't be a level. Weight in a distant band can pull a mark far out, and the centre too.", "Densities of states are of both spins, and are converged to about 5%, except beside narrow peaks and in dips. Those at the Fermi level are averaged over about 0.1 eV, so beside a steep edge they take in its tail.", "The rest of the states lies in shells that aren't named, such as most elements' outer s, or in no orbital, as between the atoms. Most metals' empty p shells aren't projected on, so their neighbours' counts and shares take in part of that weight.", "The empty d shell of Ba is projected on for the shares, and not for the counts.", "The d shells of Ba and La are wide enough to take in part of the neighbours' states, so their weight in the filled states and at the Fermi level can be too high.", "The f shell of La is empty in the free atom, so its count is mixed in from other states, and its weight in the filled states and at the Fermi level depends much on the projection.", "These states are calculated without spin–orbit coupling, which would split Ba 5p and Sn 5p.", "The remaining notes are on the crystal's structure and ground state.", "r²SCAN can give a metal moments that are too large, or that the real one lacks, and can choose the wrong order."], "caution": "The crystal's structure or ground state is in some doubt; see the notes after the results.", "values": {"filled_shells": {"Ba 5p": {"electrons_per_atom": 6.0, "centre_eV": -14.08, "lower_mark_eV": -14.2, "upper_mark_eV": -14.0}, "La 5d": {"electrons_per_atom": 2.1, "centre_eV": -1.85, "lower_mark_eV": -6.0, "upper_mark_eV": -0.5}, "La 4f": {"electrons_per_atom": 0.1, "centre_eV": -1.22, "lower_mark_eV": -3.5, "upper_mark_eV": -0.5}, "Sn 5s": {"electrons_per_atom": 1.5, "centre_eV": -7.0, "lower_mark_eV": -8.0, "upper_mark_eV": -5.6}, "Sn 5p": {"electrons_per_atom": 3.3, "centre_eV": -1.64, "lower_mark_eV": -3.3, "upper_mark_eV": -0.8}}, "states_at_the_fermi_level_per_eV_per_atom": 0.25, "mean_states_per_eV_per_atom_in_ranges_from_the_fermi_level": {"−1.5 to 0 eV": 0.8, "−0.3 to 0 eV": 0.2, "0 to 0.3 eV": 0.78, "0 to 1.5 eV": 1.08}, "shares_at_the_fermi_level_percent": {"La 5d": 56, "Sn 5p": 18, "Ba 5d": 16, "La 4f": 4, "Sn 5s": 1, "the rest": 5}, "states_at_the_fermi_level_per_eV_per_atom_of_its_element": {"Ba 5d": 0.19, "La 5d": 0.42, "La 4f": 0.031, "Sn 5s": 0.007, "Sn 5p": 0.1}}, "structure": {"cell": {"a": 8.856, "b": 8.996, "c": 8.617, "beta": 106.78}, "sites": [["Ba", "4e", 0.3071, 0.1773, 0.4292], ["La", "2a", 0, 0, 0], ["La", "4e", 0.2533, 0.6722, 0.2462], ["Sn", "4e", 0.0037, 0.6205, 0.8728], ["Sn", "4e", 0.4161, 0.5383, 0.6237]], "relaxed_in": "r²SCAN", "starting_structure": "a guess, made by putting other elements into another crystal's structure, and relaxing or resizing it with learned potentials"}, "ground_state": {"method": "r²SCAN", "program": "our DFT code", "energy_above_hull_meV_per_atom": 0, "magnetic_order": "ferromagnetic", "kind_of_order_is_decided_in_this_method": false}, "notes_on_the_results": {"notes": ["Within 1.5 eV of the Fermi level the density of states, per eV and atom and averaged over about 0.1 eV, is highest (3.49) at the upper end of that range. Within 1.5 eV of the Fermi level it is lowest (0.18) at −0.10 eV.", "The remaining notes are on the crystal's structure and ground state.", "The magnetic order is undecided, since the lowest states are too close to rank with confidence."]}, "run_times": {"this_property": ["Our DFT code, r²SCAN single point with density of states, 2 runs (18 atoms, 100 k-points, 8×8×8 k-mesh for the density of states, spin-polarised): 19 to 21 min each on 16 vCPUs (AMD EPYC).", "Of these, the runs added for the analysis of the shells (methods run: r²SCAN) used 5.0 vCPU-hours.", "Of these, the runs added for the analysis of the Fermi level (methods run: r²SCAN) used 5.5 vCPU-hours.", "A calculation may also rest on runs that weren't added for it."]}}